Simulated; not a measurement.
{"property": "ideal strength in uniaxial strain", "host": "ZrN", "host_structure": "rock-salt", "load": "uniaxial strain normal to (1 1 0)", "series": ["Ideal strengths of rock-salt ZrN", "The ideal strength of rock-salt crystals in uniaxial strain normal to (1 1 0)"], "definition": "The crystal is stretched along z, the normal to (1 1 0), with that plane's lattice held, as in a film on a rigid substrate. Its atoms relax, and its planes may slide. The x axis is along [0 0 1]. The ideal strength is the first peak of the true stress against the engineering strain, along a path that keeps the cell's periodicity and the symmetry that the load leaves. It is an upper bound for a crystal with no defects, and real ones usually fail far below it.", "method": "r²SCAN, PBEsol and RPBE each relaxed the crystal and followed its own path, in VASP 6.6.1 (a patched build), in a cell of 2 atoms with 5,832 k-points and Methfessel–Paxton smearing of 0.2 eV. All values are from plane waves to 600 eV and the PAW datasets Zr_sv_GW and N_GW_new. Stresses were corrected for the basis's Pulay stress. An optimiser of ours relaxed whatever the load's symmetry leaves free, until what was left should change the stress by about 1% or 0.02 GPa, though a point, even the peak, can be some 6% high where the crystal is about to give way. A fall of under 2% or 0.12 GPa isn't counted as a peak. The peak is the highest calculated point, so its strain can be off by half a step, and its stress can be about 2% low. The runs had no spin, and at the highest stress a start from parallel moments found no lower state. r²SCAN's path was tested near its highest stress, and further back if it was unstable there. The test took the phonons by finite displacements (Phonopy), at the 16 wavevectors of a supercell of 32 atoms with 216 k-points, and long waves in every direction from the elastic constants under that stress. It misses instabilities at other wavevectors, and any that has healed by that strain. Wavevectors are in the conventional cell's reciprocal vectors. There is no spin–orbit coupling, zero-point motion or temperature.", "known_errors": "Values of this sort haven't been checked against measurements. In a sample of cases, a finer k-mesh with less smearing moved most peaks by under 1%, but several metals' by up to 7%. Where a curve pauses, the mesh can also decide whether that pause counts as the first peak, and so change the value severalfold. Single points in a second code, our DFT code, on the same structures gave most peak stresses within 2%, and all over 1 GPa within 6%. A metal's first slope is less certain than its peak. ", "peak_stress_GPa": {"r2SCAN": 48.4, "PBEsol": 50.7, "RPBE": 43.4}, "agreement": "The methods span 7.3 GPa, or 15% of their mean size.", "strain_at_the_peak_percent": {"r2SCAN": 27.0, "PBEsol": 27.0, "RPBE": 27.0}, "how_the_path_ends": {"r2SCAN, PBEsol and RPBE": "The stress passes through a smooth peak."}, "earlier_instability": "In r²SCAN the path becomes unstable at about 15.2% strain and 42.1 GPa, which is 87% of its highest stress, by a soft phonon at q = (0.5, -0.5, 0). Beyond that the crystal would leave this path. It may fail there, or turn into a less symmetric form that carries more, which wasn't followed.", "peak_stress_over_modulus_under_this_load_r2SCAN": 0.106, "unstrained_crystal": {"space_group": "Fm-3m (225)", "conventional_cell_to_which_the_indices_refer": {"r2SCAN": {"a_ang": 4.586}, "PBEsol": {"a_ang": 4.553}, "RPBE": {"a_ang": 4.619}}, "modulus_under_this_load_from_the_elastic_constants_r2SCAN_GPa": 459, "the_same_from_a_parabola_through_the_path's_first_three_points_r2SCAN_GPa": 458, "structure_r2SCAN": {"cell_ang": [[2.293, -1.621, 1.621], [2.293, 1.621, 1.621], [0.0, 0.0, 3.243]], "atoms_ang": ["Zr 0.000 0.000 0.000", "N 2.293 0.000 3.243"]}}, "path_r2SCAN": {"columns": ["strain_percent", "stress_GPa", "energy_meV_per_atom", "volume_change_percent", "the_Zr–N_bond_that_stretches_most_ang"], "rows": ["0.0 | 0.0 | 0.0 | 0.0 | 2.293", "1.2 | 5.31 | 2.4 | 1.2 | 2.307", "3.0 | 12.6 | 14.5 | 3.0 | 2.328", "6.0 | 22.8 | 54.9 | 6.0 | 2.363", "9.0 | 30.9 | 115.9 | 9.0 | 2.398", "12.0 | 37.3 | 193.2 | 12.0 | 2.435", "15.0 | 41.9 | 282.9 | 15.0 | 2.471", "18.0 | 45.1 | 381.2 | 18.0 | 2.508", "21.0 | 47.3 | 485.6 | 21.0 | 2.545", "24.0 | 48.3 | 593.8 | 24.0 | 2.583", "27.0 | 48.4 | 703.1 | 27.0 | 2.621", "30.0 | 48.1 | 812.2 | 30.0 | 2.659", "33.0 | 47.5 | 920.3 | 33.0 | 2.698", "36.0 | 46.8 | 1026.7 | 36.0 | 2.737"]}, "tests_of_stability_r2SCAN": {"columns": ["strain_percent", "lowest_phonon", "stiffness_of_the_softest_long_wave_GPa"], "rows": ["12.0 | 1.39 THz at q = (0.5, -0.5, 0) | 62.6", "15.0 | 0.28 THz at q = (0.5, -0.5, 0) | 34.3", "18.0 | 1.13i THz at q = (0.5, -0.5, 0) | 11.1", "21.0 | 2.20i THz at q = (1, 0, 0) | -8.8"]}, "path_PBEsol_strain_percent_and_stress_GPa": "0.0 0.01; 1.2 5.42; 3.0 12.8; 6.0 23.3; 9.0 31.6; 12.0 38.1; 15.0 42.9; 18.0 46.3; 21.0 48.8; 24.0 50.3; 27.0 50.7; 30.0 50.5; 33.0 50.1; 36.0 49.4", "path_RPBE_strain_percent_and_stress_GPa": "0.0 0.0; 1.2 4.8; 3.0 11.3; 6.0 20.5; 9.0 27.7; 12.0 33.3; 15.0 37.3; 18.0 40.2; 21.0 42.2; 24.0 43.2; 27.0 43.4; 30.0 43.2; 33.0 42.7; 36.0 41.9", "at_the_highest_stress_r2SCAN": {"space_group": "Immm (71)", "stresses_xx_yy_zz_yz_xz_xy_GPa_tension_positive": [28.1, 16.3, 48.4, 0.0, 0.0, 0.0], "bonds_in_the_cell_with_their_lengths_unstrained_and_here_ang": ["4 Zr–N: 2.29 to 2.62", "2 Zr–N: 2.29 to 2.29"], "structure": {"cell_ang": [[2.293, -1.621, 2.059], [2.293, 1.621, 2.059], [0.0, 0.0, 4.118]], "atoms_ang": ["Zr 0.000 0.000 0.000", "N 2.293 0.000 4.118"]}}, "run_times": ["r²SCAN relaxation of the crystal, in VASP (2 atoms): 193 s on 16 vCPUs (AMD EPYC).", "r²SCAN relaxations along the path, in VASP (2 atoms): 896 s on 16 vCPUs (AMD EPYC).", "r²SCAN single point at the peak, and a trial of moments, in VASP (2 atoms): 710 s on 16 vCPUs (AMD EPYC).", "r²SCAN phonons and stiffness of the unstrained crystal, in VASP (32 atoms): 1,596 s on 32 vCPUs (AMD EPYC).", "r²SCAN phonons and stiffness of the strained crystal, in VASP, 4 runs (32 atoms): 2,217 to 3,894 s each on 32 vCPUs (AMD EPYC, Intel Xeon).", "PBEsol relaxation of the crystal, in VASP (2 atoms): 30 s on 16 vCPUs (AMD EPYC).", "PBEsol relaxations along the path, in VASP (2 atoms): 296 s on 16 vCPUs (Intel Xeon).", "RPBE relaxation of the crystal, in VASP (2 atoms): 33 s on 16 vCPUs (AMD EPYC).", "RPBE relaxations along the path, in VASP (2 atoms): 436 s on 16 vCPUs (AMD EPYC)."]}